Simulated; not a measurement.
{"material": "Pmc2₁ InGaN₂(100) [wurtzite (11-20)] on Fdd2 Au₂O₃(010)", "family": "junctions of semiconductors and insulators", "design": {"substrate": "Au2O3", "film": "InGaN2", "fit": 1}, "method": "One abrupt interface between two stoichiometric slabs in vacuum, at 0 K, with the film strained to the substrate. Indices are on the axes of each space group's standard setting. Each crystal was relaxed beforehand in r²SCAN+rVV10 in VASP. The learned potential PET-MAD ranked its faces and endings, and with D3 chose the arrangement, and but for magnetic metals and some other magnets set the film's thinning and inner displacements and each slab's far face, which DFT holds as they are. r²SCAN+rVV10 in our DFT code (PAW, 480 eV, dipole correction) relaxed up to 6 Å on each side of the interface, and the same atoms of each slab alone, for up to three pairs of endings. The values are those of the pair with the highest work of separation less the cost of its two cuts, which is the potential's less what the bare slabs gain in DFT. Band edges are those of the unstrained bulk crystals in HSE06, plus any spin–orbit shift from r²SCAN in VASP, lined up by the atoms' potentials in each slab's middle, and followed to the interface along any field there.", "check_against_measurements": {"summary": "The valence offsets were compared with published measurements on 103 pairs, whatever face was measured, and the conduction offsets on 40, many of them derived from measured gaps. They were 0.91 and 0.93 eV off (root mean square). Half of the valence offsets were within 0.38 eV, but 19 missed by over 1 eV, and the worst by 3.9 eV. Sorted afterwards, those with a face that is said to be made neutral by a partly filled plane, or with a warning of a field, did no better than predicting no change, and those with a gap of over 6 eV were about 1.2 eV off. The work and the dipole are unchecked. About a fifth of the library was added after this comparison: most of its magnets, ordered alloys and semimetals, every crystal of over 24 atoms, and those with Pr, Nd or a noble gas.", "properties": {"valence offset": {"bar": "missed, with a mean error in a change of 0.92 eV, against a bar of 0.35 and 1.76 for predicting no change", "least_change_taken_as_resolved": "0.95 eV"}, "conduction offset": {"bar": "missed, with a mean error in a change of 0.70 eV, against a bar of 0.35 and 1.42 for predicting no change", "least_change_taken_as_resolved": "0.95 eV"}}}, "known_limit": "Our DFT code often warns that a k-mesh, which is shifted off Γ, lacks the crystal's symmetry. For 107 bulk crystals with that warning, the HSE06 gaps were within 0.1 eV of VASP's. Its effect on the slabs is untested.", "warnings": ["Under this face, InGaN₂'s ordered cell has planes with unlike shares of In and Ga, where a random alloy's are alike. So its bare levels and the values belong to this ordering and ending, and needn't be the alloy's.", "InGaN₂ is a small ordered cell, which stands for a crystal whose mixed atoms are usually disordered. Its gap and band edges may differ from a random one's by a few tenths of an eV.", "Nothing tests how far the two crystals would react in time, or whether this interface could be grown. Other faces, endings or oxygen contents can give very different values."], "caution": "Some of these results are doubtful; see the notes after them.", "substrate": {"formula": "Au2O3", "space_group": "Fdd2", "lattice_lengths_A": [10.542, 12.862, 3.847], "face": "(010)", "cells_in_the_ending": 1, "outer_planes_before_relaxing": "O, Au at 0.5 Å, O at 1.1 Å, Au at 1.6 Å", "on_the_relaxed_bare_face": "each element's outermost atom lies at a depth of 0.0 Å for O and 0.5 Å for Au", "hse06_gap_eV": 2.5, "r2scan_rvv10_gap_without_spin_orbit_coupling_eV": 1.28, "spin_orbit_coupling_included": true, "bare_ionisation_energy_eV": 7.56, "bare_electron_affinity_eV": 5.06}, "film": {"formula": "InGaN2", "space_group": "Pmc2_1", "lattice_lengths_A": [3.341, 5.848, 5.45], "face": "(100)", "cells_in_the_ending": 1, "outer_planes_before_relaxing": "Ga₂N₂, In₂N₂ at 1.7 Å", "on_the_relaxed_bare_face": "each element's outermost atom lies at a depth of 0.0 Å for N, 0.3 Å for Ga and 1.7 Å for In", "note": "The lattice lengths are the unstrained crystal's, and the bare levels the strained film's.", "hse06_gap_eV": 1.59, "r2scan_rvv10_gap_without_spin_orbit_coupling_eV": 0.82, "spin_orbit_coupling_included": true, "bare_ionisation_energy_eV": 6.72, "bare_electron_affinity_eV": 5.13}, "fit": "2 cells of InGaN₂(100) on 3 of Au₂O₃(010), with [011] along [103], in 60.8 Å² and 217 atoms; the film is strained by −1.3% and −3.3% in the plane and +2.0% along its normal", "values": {"valence_offset_eV": 0.03, "conduction_offset_eV": -0.88, "work_of_separation_J_per_m2": 2.17, "shortest_distance_across_A": 1.46, "interface_dipole_eV": -0.81, "alignment": "between types I and II, as the two valence edges are nearly level"}, "standard_errors": {"work_of_separation_J_per_m2": 0.1, "valence_offset_eV": 0.28, "conduction_offset_eV": 0.28, "interface_dipole_eV": 0.4, "shortest_distance_across_A": 0.32}, "definitions": {"valence_offset_eV": "The film's valence edge less the substrate's.", "conduction_offset_eV": "The film's conduction edge less the substrate's.", "work_of_separation_J_per_m2": "The energy to part the interface into two relaxed slabs, with the film still strained.", "shortest_distance_across_A": "The shortest distance between an atom of the substrate and one of the film.", "interface_dipole_eV": "How far joining raises the film's levels against the substrate's, from where a common vacuum level puts them.", "standard_errors": "Rough allowances for tied endings, a field in a slab, charge in r²SCAN's bands or a semimetal's gap on the k-mesh. They aren't statistical, and leave out the method's own error."}, "search": ["the learned potential PET-MAD, with D3's dispersion, relaxed 32 placings of 2 pairs of endings, and has a work of separation of 2.17 J/m² for this one", "Au₂O₃ ends, before relaxing and in one cell of its face, in O, Au at 0.5 Å, O at 1.1 Å, Au at 1.6 Å", "InGaN₂ ends, before relaxing and in one cell of its face, in Ga₂N₂, In₂N₂ at 1.7 Å", "InGaN₂'s indices are on its ordered cell's axes, and its (100) is the (11-20) face of its parent wurtzite"], "other_endings": ["in the same DFT with InGaN₂ ending in In₂N₂, Ga₂N₂ at 1.7 Å, which ranks 0.20 J/m² behind: valence offset +0.58 eV, conduction offset −0.32 eV, dipole −1.62 eV and work of separation 1.97 J/m², with a bare ionisation energy of 5.36 eV for InGaN₂ and In–O nearest across (its joined cell's furthest atom, of N, moved 1.02 Å; less sure, for next to no gap in the joined cell and states deep in a bare slab's gap)", "another pair of endings ties with the first, in this ranking or in the potential's alone, so its values could have come first"], "bonding": "shortest distance across 1.46 Å (N–O, the film's atom first); contacts within 1.17 times their covalent radii and 0.7 Å of both atoms' shortest: N–O 1.6 per nm² at 1.46 Å, Ga–O 6.6 per nm² at 1.83–2.02 Å, N–Au 4.9 per nm² at 2.05–2.15 Å, Ga–Au 1.6 per nm² at 2.44 Å", "structure": {"cell_A": [[-5.77, -5.271, 0.0], [5.77, -5.271, 0.0], [0.0, 0.0, 60.48]], "symbols": "O Au O Au O O Au O Au O O Au O Au O O Au O Au O O Au O Au O O Au O Au O O Au O Au O O Au O Au O O Au O Au O O Au O Au O O Au O Au O O Au O Au O O Au O Au O O Au O Au O O Au O Au O O Au O Au O O Au O Au O O Au O Au O O Au O Au O O Au O Au O O Au O Au O In In N N Ga Ga N N In In N N Ga Ga N N In In N N Ga Ga N N In In N N Ga Ga N N In In N N Ga Ga N N In In N N Ga Ga N N In In N N Ga Ga N N In In N N Ga Ga N N In In N N Ga Ga N N In In N N Ga Ga N N In In N N Ga Ga N N In In N N Ga Ga N N In In N N Ga Ga N N In In N N Ga Ga N N", "substrate_atoms": 105, "positions_from_the_learned_potential_A": [[-2.75, -2.61, 7.83], [-1.36, -3.88, 8.34], [-0.0, -5.28, 8.61], [2.69, -6.69, 9.34], [-0.6, -2.82, 9.97], [2.38, -5.45, 10.98], [-0.05, -4.04, 11.46], [-2.64, -2.64, 12.05], [-0.03, -1.23, 12.62], [0.48, -5.08, 13.1], [-0.48, -2.44, 14.2], [0.94, -3.87, 14.67], [-1.66, -5.27, 15.26], [-0.98, -1.4, 15.85], [-2.4, -2.83, 16.32], [4.33, -5.46, 17.42], [-1.94, -4.04, 17.89], [-0.7, -2.64, 18.47], [3.83, -6.51, 19.06], [-1.44, -5.08, 19.53], [-2.4, -2.44, 20.63], [-0.98, -3.87, 21.1], [0.26, -5.27, 21.69], [2.86, -6.67, 22.28], [-0.48, -2.83, 22.75], [2.41, -5.46, 23.85], [-0.03, -4.03, 24.34], [-2.61, -2.64, 24.88], [-0.02, -1.18, 25.52], [0.45, -5.1, 25.99], [-0.44, -2.25, 27.15], [0.7, -3.9, 27.61], [-1.61, -5.4, 27.98], [-1.22, -1.35, 28.83], [-2.15, -3.05, 29.08], [1.09, -2.61, 7.83], [2.49, -3.88, 8.34], [3.84, -5.28, 8.61], [0.76, -1.42, 9.34], [-2.52, -8.09, 9.97], [-5.31, -5.45, 10.98], [3.8, -4.04, 11.46], [1.21, -2.64, 12.05], [-1.95, -6.51, 12.62], [4.33, -5.08, 13.1], [-2.4, -7.71, 14.2], [-0.98, -9.14, 14.67], [2.18, -5.27, 15.26], [-2.91, -6.67, 15.85], [1.44, -2.83, 16.32], [-3.36, -5.46, 17.42], [1.9, -4.04, 17.89], [-2.62, -7.91, 18.47], [-3.87, -6.51, 19.06], [2.41, -5.08, 19.53], [1.44, -2.44, 20.63], [2.86, -3.87, 21.1], [4.11, -5.27, 21.69], [0.94, -1.4, 22.28], [-2.4, -8.1, 22.75], [-5.29, -5.46, 23.85], [3.83, -4.04, 24.33], [1.19, -2.61, 24.94], [-1.97, -6.55, 25.43], [4.38, -5.01, 26.03], [-2.57, -7.82, 26.92], [-1.21, -9.16, 27.73], [1.6, -5.42, 28.48], [-3.02, -6.63, 28.53], [1.19, -2.69, 29.21], [-0.83, -7.88, 7.83], [0.56, -9.15, 8.34], [-3.85, -5.28, 8.61], [-1.16, -6.69, 9.34], [1.33, -8.09, 9.97], [-1.47, -5.45, 10.98], [-3.89, -4.04, 11.46], [-0.72, -7.91, 12.05], [1.9, -6.51, 12.62], [-3.36, -5.08, 13.1], [1.44, -7.71, 14.2], [-2.91, -3.87, 14.67], [-5.51, -5.27, 15.26], [0.94, -6.67, 15.85], [-0.48, -8.1, 16.32], [0.48, -5.46, 17.42], [-0.02, -9.31, 17.89], [1.22, -7.91, 18.47], [-0.02, -6.51, 19.06], [-5.29, -5.08, 19.53], [-0.48, -7.71, 20.63], [0.94, -9.14, 21.1], [-3.59, -5.27, 21.69], [-0.98, -6.67, 22.28], [1.44, -8.1, 22.75], [-1.44, -5.46, 23.85], [-3.87, -4.03, 24.29], [-0.68, -7.91, 24.88], [1.91, -6.54, 25.52], [-3.39, -5.11, 25.91], [1.49, -7.81, 27.01], [-2.87, -3.93, 27.44], [0.12, -10.42, 28.75], [0.33, -6.98, 28.99], [-1.2, -8.33, 29.57], [0.28, -2.45, 52.56], [-1.56, -5.09, 52.56], [-5.31, -5.66, 52.65], [-1.74, -3.02, 52.65], [-4.48, -5.17, 50.97], [-2.57, -7.81, 50.98], [1.42, -8.53, 50.98], [-2.7, -5.89, 50.98], [0.37, -2.54, 49.26], [-1.65, -5.18, 49.26], [-5.33, -5.67, 49.25], [-1.72, -3.03, 49.25], [-4.47, -5.17, 47.56], [-2.59, -7.79, 47.56], [1.4, -8.52, 47.56], [-2.68, -5.88, 47.56], [0.36, -2.55, 45.86], [-1.65, -5.17, 45.86], [0.43, -0.4, 45.86], [-1.72, -3.03, 45.86], [-4.47, -5.17, 44.15], [-2.59, -7.79, 44.15], [1.4, -8.52, 44.15], [-2.68, -5.88, 44.15], [0.36, -2.55, 42.45], [-1.65, -5.17, 42.45], [0.43, -0.4, 42.45], [-1.72, -3.03, 42.45], [-4.47, -5.17, 40.75], [-2.59, -7.79, 40.75], [1.4, -8.52, 40.75], [-2.68, -5.88, 40.75], [0.36, -2.55, 39.04], [-1.65, -5.17, 39.04], [0.43, -0.4, 39.04], [-1.72, -3.03, 39.04], [-4.47, -5.17, 37.34], [-2.59, -7.79, 37.34], [1.4, -8.52, 37.34], [-2.68, -5.88, 37.34], [0.36, -2.55, 35.64], [-1.65, -5.17, 35.64], [0.43, -0.4, 35.64], [-1.72, -3.03, 35.64], [-4.45, -5.17, 33.93], [-2.63, -7.76, 34.02], [1.4, -8.53, 33.95], [-2.65, -5.85, 33.87], [0.35, -2.57, 32.16], [-1.64, -5.22, 32.05], [0.42, -0.43, 32.24], [-1.7, -3.12, 32.32], [-4.7, -5.01, 30.51], [-2.52, -7.83, 30.81], [1.28, -8.45, 30.64], [-3.02, -5.96, 30.49], [0.28, -7.72, 52.56], [4.21, -5.09, 52.56], [0.46, -5.66, 52.65], [-1.74, -8.29, 52.65], [1.29, -5.17, 50.97], [-2.57, -2.54, 50.98], [1.42, -3.26, 50.98], [3.07, -5.89, 50.98], [0.37, -7.82, 49.26], [4.12, -5.18, 49.26], [0.44, -5.67, 49.25], [-1.72, -8.3, 49.25], [1.3, -5.17, 47.56], [-2.59, -2.52, 47.56], [1.4, -3.25, 47.56], [3.09, -5.88, 47.56], [0.36, -7.82, 45.86], [4.12, -5.17, 45.86], [0.43, -5.67, 45.86], [-1.72, -8.3, 45.86], [1.3, -5.17, 44.15], [-2.59, -2.52, 44.15], [1.4, -3.25, 44.15], [3.09, -5.88, 44.15], [0.36, -7.82, 42.45], [4.12, -5.17, 42.45], [0.43, -5.67, 42.45], [-1.72, -8.3, 42.45], [1.3, -5.17, 40.75], [-2.59, -2.52, 40.75], [1.4, -3.25, 40.75], [3.09, -5.88, 40.75], [0.36, -7.82, 39.04], [4.12, -5.17, 39.04], [0.43, -5.67, 39.04], [-1.72, -8.3, 39.04], [1.3, -5.17, 37.34], [-2.59, -2.52, 37.34], [1.4, -3.25, 37.34], [3.09, -5.88, 37.34], [0.36, -7.82, 35.64], [4.12, -5.17, 35.64], [0.43, -5.67, 35.64], [-1.72, -8.3, 35.64], [1.3, -5.14, 33.94], [-2.6, -2.55, 33.98], [1.38, -3.23, 33.9], [3.06, -5.9, 33.94], [0.32, -7.74, 32.32], [4.16, -5.2, 32.28], [0.51, -5.6, 32.15], [-1.71, -8.33, 32.42], [1.58, -5.29, 30.43], [-2.75, -2.61, 30.81], [1.51, -3.34, 30.47], [3.37, -6.01, 30.5]], "relaxed_positions_A": [[-2.75, -2.61, 7.83], [-1.36, -3.88, 8.34], [-0.0, -5.28, 8.61], [2.69, -6.69, 9.34], [-0.6, -2.82, 9.97], [2.38, -5.45, 10.98], [-0.05, -4.04, 11.46], [-2.64, -2.64, 12.05], [-0.03, -1.23, 12.62], [0.48, -5.08, 13.1], [-0.48, -2.44, 14.2], [0.94, -3.87, 14.67], [-1.66, -5.27, 15.26], [-0.98, -1.4, 15.85], [-2.4, -2.83, 16.32], [4.33, -5.46, 17.42], [-1.94, -4.04, 17.89], [-0.7, -2.64, 18.47], [3.83, -6.51, 19.06], [-1.44, -5.08, 19.53], [-2.4, -2.44, 20.63], [-0.98, -3.87, 21.1], [0.26, -5.27, 21.69], [2.86, -6.67, 22.28], [-0.48, -2.83, 22.75], [2.41, -5.46, 23.85], [-0.04, -4.03, 24.33], [-2.61, -2.65, 24.85], [-0.03, -1.16, 25.52], [0.45, -5.1, 25.96], [-0.51, -2.24, 27.12], [0.68, -3.87, 27.56], [-1.6, -5.43, 27.98], [-1.27, -1.39, 28.83], [-2.15, -3.12, 29.09], [1.09, -2.61, 7.83], [2.49, -3.88, 8.34], [3.84, -5.28, 8.61], [0.76, -1.42, 9.34], [-2.52, -8.09, 9.97], [-5.31, -5.45, 10.98], [3.8, -4.04, 11.46], [1.21, -2.64, 12.05], [-1.95, -6.51, 12.62], [4.33, -5.08, 13.1], [-2.4, -7.71, 14.2], [-0.98, -9.14, 14.67], [2.18, -5.27, 15.26], [-2.91, -6.67, 15.85], [1.44, -2.83, 16.32], [-3.36, -5.46, 17.42], [1.9, -4.04, 17.89], [-2.62, -7.91, 18.47], [-3.87, -6.51, 19.06], [2.41, -5.08, 19.53], [1.44, -2.44, 20.63], [2.86, -3.87, 21.1], [4.11, -5.27, 21.69], [0.94, -1.4, 22.28], [-2.4, -8.1, 22.75], [-5.29, -5.46, 23.85], [3.84, -4.04, 24.33], [1.16, -2.6, 24.94], [-1.95, -6.56, 25.43], [4.4, -4.98, 26.03], [-2.57, -7.82, 26.92], [-1.26, -9.15, 27.77], [1.64, -5.35, 28.36], [-2.99, -6.66, 28.55], [1.15, -2.69, 29.17], [-0.83, -7.88, 7.83], [0.56, -9.15, 8.34], [-3.85, -5.28, 8.61], [-1.16, -6.69, 9.34], [1.33, -8.09, 9.97], [-1.47, -5.45, 10.98], [-3.89, -4.04, 11.46], [-0.72, -7.91, 12.05], [1.9, -6.51, 12.62], [-3.36, -5.08, 13.1], [1.44, -7.71, 14.2], [-2.91, -3.87, 14.67], [-5.51, -5.27, 15.26], [0.94, -6.67, 15.85], [-0.48, -8.1, 16.32], [0.48, -5.46, 17.42], [-0.02, -9.31, 17.89], [1.22, -7.91, 18.47], [-0.02, -6.51, 19.06], [-5.29, -5.08, 19.53], [-0.48, -7.71, 20.63], [0.94, -9.14, 21.1], [-3.59, -5.27, 21.69], [-0.98, -6.67, 22.28], [1.44, -8.1, 22.75], [-1.44, -5.46, 23.85], [-3.87, -4.04, 24.28], [-0.68, -7.92, 24.87], [1.92, -6.55, 25.5], [-3.37, -5.13, 25.89], [1.53, -7.87, 26.95], [-2.84, -3.97, 27.42], [0.04, -10.44, 28.71], [0.71, -7.19, 28.99], [-1.37, -8.5, 29.65], [0.2, -2.48, 52.55], [-1.63, -5.12, 52.55], [-5.39, -5.69, 52.63], [-1.81, -3.05, 52.64], [-4.55, -5.2, 50.96], [-2.65, -7.84, 50.96], [1.34, -8.55, 50.97], [-2.77, -5.92, 50.97], [0.3, -2.57, 49.24], [-1.73, -5.2, 49.24], [-5.41, -5.69, 49.24], [-1.8, -3.05, 49.24], [-4.54, -5.2, 47.55], [-2.67, -7.82, 47.55], [1.33, -8.55, 47.55], [-2.76, -5.91, 47.55], [0.29, -2.58, 45.84], [-1.73, -5.2, 45.84], [0.36, -0.43, 45.84], [-1.8, -3.05, 45.84], [-4.54, -5.2, 44.14], [-2.67, -7.82, 44.14], [1.33, -8.55, 44.14], [-2.76, -5.91, 44.14], [0.29, -2.58, 42.44], [-1.73, -5.2, 42.44], [0.36, -0.43, 42.44], [-1.8, -3.05, 42.44], [-4.54, -5.2, 40.73], [-2.67, -7.82, 40.73], [1.33, -8.55, 40.73], [-2.76, -5.91, 40.73], [0.29, -2.58, 39.03], [-1.73, -5.2, 39.03], [0.36, -0.43, 39.03], [-1.8, -3.05, 39.03], [-4.54, -5.2, 37.33], [-2.67, -7.82, 37.33], [1.33, -8.55, 37.33], [-2.76, -5.91, 37.33], [0.29, -2.58, 35.62], [-1.73, -5.2, 35.62], [0.36, -0.43, 35.62], [-1.8, -3.05, 35.62], [-4.52, -5.19, 33.9], [-2.72, -7.78, 34.01], [1.31, -8.55, 33.93], [-2.72, -5.88, 33.86], [0.26, -2.61, 32.14], [-1.7, -5.27, 32.03], [0.35, -0.47, 32.23], [-1.78, -3.17, 32.33], [-4.77, -5.08, 30.49], [-2.64, -7.9, 30.82], [1.22, -8.51, 30.6], [-3.08, -6.02, 30.49], [0.2, -7.75, 52.55], [4.14, -5.12, 52.55], [0.38, -5.69, 52.63], [-1.81, -8.32, 52.64], [1.22, -5.2, 50.96], [-2.65, -2.57, 50.96], [1.34, -3.28, 50.97], [3.0, -5.92, 50.97], [0.3, -7.84, 49.24], [4.04, -5.2, 49.24], [0.36, -5.69, 49.24], [-1.8, -8.33, 49.24], [1.23, -5.2, 47.55], [-2.67, -2.55, 47.55], [1.33, -3.28, 47.55], [3.01, -5.91, 47.55], [0.29, -7.85, 45.84], [4.04, -5.2, 45.84], [0.36, -5.7, 45.84], [-1.8, -8.32, 45.84], [1.23, -5.2, 44.14], [-2.67, -2.55, 44.14], [1.33, -3.28, 44.14], [3.01, -5.91, 44.14], [0.29, -7.85, 42.44], [4.04, -5.2, 42.44], [0.36, -5.7, 42.44], [-1.8, -8.32, 42.44], [1.23, -5.2, 40.73], [-2.67, -2.55, 40.73], [1.33, -3.28, 40.73], [3.01, -5.91, 40.73], [0.29, -7.85, 39.03], [4.04, -5.2, 39.03], [0.36, -5.7, 39.03], [-1.8, -8.32, 39.03], [1.23, -5.2, 37.33], [-2.67, -2.55, 37.33], [1.33, -3.28, 37.33], [3.01, -5.91, 37.33], [0.29, -7.85, 35.62], [4.04, -5.2, 35.62], [0.36, -5.7, 35.62], [-1.8, -8.32, 35.62], [1.23, -5.18, 33.9], [-2.68, -2.58, 33.96], [1.29, -3.26, 33.89], [3.0, -5.93, 33.92], [0.24, -7.77, 32.26], [4.09, -5.21, 32.25], [0.45, -5.63, 32.13], [-1.79, -8.36, 32.44], [1.53, -5.31, 30.32], [-2.81, -2.67, 30.81], [1.38, -3.38, 30.45], [3.32, -6.08, 30.49]], "largest_force_eV_per_A": 0.027}, "notes_on_the_results": {"warnings": ["Alone, the slab of Au₂O₃ has states deep in its gap, as a face that isn't fully reconstructed does. Its bare levels, the dipole and the work may therefore be far from a real surface's, and so may the line-up where the crystals hardly bond."]}, "run_times": ["structure search with the learned potential PET-MAD and D3 (217 atoms): 705 s on 16 vCPUs (AMD EPYC).", "r²SCAN+rVV10 potentials and edges of a bulk crystal in our DFT code, 2 runs (8 to 10 atoms): 4 to 10 s each on 16 vCPUs (AMD EPYC).", "HSE06 band edges of a bulk crystal in our DFT code, 2 runs (8 to 10 atoms): 13 to 22 s each on 16 vCPUs (AMD EPYC).", "r²SCAN+rVV10 relaxation of a slab in our DFT code, 5 runs (105 to 217 atoms): 114 to 1,132 s each on 16 vCPUs (AMD EPYC, Intel Xeon).", "r²SCAN+rVV10 single point of a slab in our DFT code, 2 runs (217 atoms): 444 to 1,096 s each on 60 vCPUs (Intel Xeon).", "r²SCAN+rVV10 single point of a slab in our DFT code, 3 runs (105 to 112 atoms): 109 to 148 s each on 16 vCPUs (AMD EPYC)."]}